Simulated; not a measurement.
{"formula": "YMg5Ir", "space_group": "Cmcm", "property": "orbital make-up of the electronic states", "method": {"name": "r²SCAN, with Löwdin's projections of the states", "program": "our DFT code", "known_error": "In our tests on 61 crystals, our DFT code and VASP agreed within 0.05 eV on a centre and 1 point on a share nine times in ten, but another choice of orbitals often changes a share by 10 to 60% of itself, and typically moves a centre by 0.1 eV, or by 0.3 for an early metal's d and 0.7 for a metal's p."}, "notes": ["Our DFT code projects the states on free atoms' orbitals, made orthogonal by Löwdin's method, and our own script averages over energy, so counts and shares are approximate.", "A shell's centre is the mean energy of the middle 80% of its filled states, over all its element's atoms, and its marks are the means around their 10% and 90% points. Its count includes its share of the bonds, so a formally empty shell has one too.", "Energies are from the Fermi level, and states are counted down to −12 eV, or −17 for Y 4d. A shell may have gaps between its marks, so its centre is a mean and needn't be a level. Weight in a distant band can pull a mark far out, and the centre too.", "Densities of states are of both spins, and are converged to about 5%, except beside narrow peaks and in dips. Those at the Fermi level are averaged over about 0.1 eV, so beside a steep edge they take in its tail.", "The d shell of Y is wide enough to take in part of the neighbours' states, so its weight in the filled states and at the Fermi level can be too high.", "These states are calculated without spin–orbit coupling, which would split Ir 5d."], "caution": "Some of these results are doubtful; see the notes after them.", "structure": {"cell": {"a": 4.268, "b": 10.018, "c": 14.235}, "sites": [["Y", "4c", 0, 0.112, 0.25], ["Mg", "4a", 0, 0, 0], ["Mg", "8f", 0, 0.2963, 0.5755], ["Mg", "8f", 0, 0.3967, 0.1439], ["Ir", "4c", 0, 0.813, 0.25]], "relaxed_in": "r²SCAN", "starting_structure": "a guess, made by putting other elements into another crystal's structure, and relaxing or resizing it with learned potentials"}, "values": {"filled_shells": {"Y 4d": {"electrons_per_atom": 2.5, "centre_eV": -2.14, "lower_mark_eV": -4.0, "upper_mark_eV": -0.4}, "Ir 5d": {"electrons_per_atom": 8.6, "centre_eV": -2.45, "lower_mark_eV": -3.3, "upper_mark_eV": -1.3}}, "states_at_the_fermi_level_per_eV_per_atom": 0.37, "mean_states_per_eV_per_atom_in_ranges_from_the_fermi_level": {"−1.5 to 0 eV": 0.46, "−0.3 to 0 eV": 0.43, "0 to 0.3 eV": 0.39, "0 to 1.5 eV": 0.48}, "shares_at_the_fermi_level_percent": {"Y 4d": 24, "Ir 5d": 11, "the rest": 65}, "states_at_the_fermi_level_per_eV_per_atom_of_its_element": {"Y 4d": 0.63, "Ir 5d": 0.29}}, "ground_state": {"method": "r²SCAN", "program": "our DFT code", "energy_above_hull_meV_per_atom": 3, "magnetic_order": "none"}, "notes_on_the_results": {"notes": ["Within 1.5 eV of the Fermi level the density of states, per eV and atom and averaged over about 0.1 eV, is highest (0.57) at the upper end of that range. Within 1.5 eV of the Fermi level it is lowest (0.36) at +0.05 eV.", "The rest of the states lies in shells that aren't named, such as most elements' outer s, or in no orbital, as between the atoms. At the Fermi level it is so large that the named shells are a poor description. Most metals' empty p shells aren't projected on, so their neighbours' counts and shares take in part of that weight."]}, "run_times": {"this_property": ["Our DFT code, r²SCAN single point with density of states (14 atoms, 243 k-points, 1,445-point k-mesh for the density of states): 35 s on 16 vCPUs (AMD EPYC)."]}}